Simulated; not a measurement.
{"material": "Pm-3m SrHg(110) on Cmcm Al₂TiO₅(010)", "family": "metals on semiconductors and insulators", "design": {"substrate": "Al2TiO5", "film": "SrHg", "fit": 1}, "method": "One abrupt interface between two stoichiometric slabs in vacuum, at 0 K, with the film strained to the substrate. Indices are on the axes of each space group's standard setting. Each crystal was relaxed beforehand in r²SCAN+rVV10 in VASP. The learned potential PET-MAD ranked its faces and endings, and with D3 chose the arrangement, and but for magnetic metals and some other magnets set the film's thinning and inner displacements and each slab's far face, which DFT holds as they are. r²SCAN+rVV10 in our DFT code (PAW, 480 eV, dipole correction) relaxed up to 6 Å on each side of the interface, and the same atoms of each slab alone, for up to three pairs of endings. The values are those of the pair with the highest work of separation less the cost of its two cuts, which is the potential's less what the bare slabs gain in DFT. Band edges are those of the unstrained bulk crystals in HSE06, plus any spin–orbit shift from r²SCAN in VASP, lined up by the atoms' potentials in each slab's middle, and followed to the interface along any field there.", "check_against_measurements": {"summary": "The barriers were compared with published measurements on 249 pairs, whatever face was measured and with a pair's two barriers related by its measured gap, and were 0.45 eV off for electrons and 0.53 for holes (root mean square), with the largest misses on wide gaps. Their differences between two substrates under one metal beat predicting none, though for electrons only narrowly without the gaps of over 5 eV, but those between two metals on one substrate didn't: they were 0.44 eV off against 0.38, though 70% of those measured at 0.2 eV or more had the right sign. The works were compared with those of 62 pairs, mostly from liquid drops on ceramics or glass and then raised by 28% (the median by which the solid metals' calculated surface energies exceed their liquids' measured surface tensions), and were 0.76 J/m² too high on average, most of all on nitrides, SiC and diamond, and their differences were worse than predicting none (1.04 against 0.54 J/m²). The dipole is unchecked. Where two metals' barriers were calculated to differ by 0.65 eV or more, the measured difference was typically a third of that, so a ranking of metals is the calculation's, and may not hold in real contacts. The 25 electron barriers that were calculated at 0.6 eV or less, with 1.5 eV or more for holes, were 0.5 eV too low on average. About a fifth of the library was added after this comparison: most of its magnets, ordered alloys and semimetals, every crystal of over 24 atoms, and those with Pr, Nd or a noble gas. Eleven electron barriers with those metals, seven of them Cr's, were then 0.77 eV off, or 0.43 without Cr on BN, which was 2.2 eV too low. Three more were stopped unfinished.", "properties": {"electron barrier": {"bar": "missed, with an error in a change of substrate of 0.63 eV, against a bar of 0.40 and 1.31 for predicting no change", "least_change_taken_as_resolved": "0.65 eV"}, "hole barrier": {"bar": "missed, with an error in a change of substrate of 0.80 eV, against a bar of 0.40 and 1.71 for predicting no change", "least_change_taken_as_resolved": "0.8 eV"}}, "failed": {"a barrier's change between two metals on one substrate": "an error of 0.44 eV, against a bar of 0.40 and 0.38 for predicting no change", "work of separation": "an error in a change of 1.04 J/m², against a bar of 0.45 and 0.54 for predicting no change"}}, "known_limit": "Against measurements of liquid metals on crystals with a gap, this method's works of separation did worse than predicting no change. They are those of ideal, clean faces, and can be many times the measured ones, above all on diamond, SiC and nitrides. Our DFT code often warns that a k-mesh, which is shifted off Γ, lacks the crystal's symmetry. For 107 bulk crystals with that warning, the HSE06 gaps were within 0.1 eV of VASP's. Its effect on the slabs is untested.", "warnings": ["Nothing tests how far the two crystals would react in time, or whether this interface could be grown. Other faces, endings or oxygen contents can give very different values."], "caution": "Some of these results are doubtful; see the notes after them.", "substrate": {"formula": "Al2TiO5", "space_group": "Cmcm", "lattice_lengths_A": [3.59, 9.327, 9.641], "face": "(010)", "cells_in_the_ending": 1, "outer_planes_before_relaxing": "O₂, Al₂ at 0.9 Å, TiO₂ at 1.3 Å, O₂ at 1.9 Å", "on_the_relaxed_bare_face": "each element's outermost atom lies at a depth of 0.0 Å for O, 1.0 Å for Ti and 1.1 Å for Al", "hse06_gap_eV": 4.72, "r2scan_rvv10_gap_without_spin_orbit_coupling_eV": 3.43, "spin_orbit_coupling_included": false, "bare_ionisation_energy_eV": 9.01, "bare_electron_affinity_eV": 4.29}, "film": {"formula": "SrHg", "space_group": "Pm-3m", "lattice_lengths_A": [3.949, 3.949, 3.949], "face": "(110)", "cells_in_the_ending": 1, "outer_planes_before_relaxing": "SrHg, SrHg at 2.8 Å", "on_the_relaxed_bare_face": "each element's outermost atom lies at a depth of 0.0 Å for Sr and 0.1 Å for Hg", "note": "The lattice lengths are the unstrained crystal's, and the bare levels the strained film's.", "bare_work_function_eV": 2.87}, "fit": "3 cells of SrHg(110) on 2 of Al₂TiO₅(010), with [1-11] along [100], in 69.2 Å² and 158 atoms; the film is strained by +5.0% and −0.3% in the plane and −1.2% along its normal", "values": {"electron_barrier_eV": 0.42, "hole_barrier_eV": 4.3, "work_of_separation_J_per_m2": 1.09, "shortest_distance_across_A": 2.53, "interface_dipole_eV": -1.85}, "standard_errors": {"electron_barrier_eV": 0.2, "hole_barrier_eV": 0.2, "interface_dipole_eV": 0.2}, "definitions": {"electron_barrier_eV": "The substrate's conduction edge less the Fermi level.", "hole_barrier_eV": "The Fermi level less the substrate's valence edge.", "work_of_separation_J_per_m2": "The energy to part the interface into two relaxed slabs, with the film still strained.", "shortest_distance_across_A": "The shortest distance between an atom of the substrate and one of the film.", "interface_dipole_eV": "How far joining raises the film's levels against the substrate's, from where a common vacuum level puts them.", "standard_errors": "Rough allowances for tied endings, a field in a slab, charge in r²SCAN's bands or a semimetal's gap on the k-mesh. They aren't statistical, and leave out the method's own error."}, "search": ["the learned potential PET-MAD, with D3's dispersion, relaxed 32 placings, and has a work of separation of 1.33 J/m² for this one", "Al₂TiO₅ ends, before relaxing and in one cell of its face, in O₂, Al₂ at 0.9 Å, TiO₂ at 1.3 Å, O₂ at 1.9 Å", "SrHg ends, before relaxing and in one cell of its face, in SrHg, SrHg at 2.8 Å"], "other_endings": [], "bonding": "shortest distance across 2.53 Å (Sr–O, the film's atom first); contacts within 1.17 times their covalent radii and 0.7 Å of both atoms' shortest: Sr–O 8.7 per nm² at 2.53–2.78 Å, Hg–Al 2.9 per nm² at 2.84 Å, Sr–Al 2.9 per nm² at 3.15–3.16 Å", "structure": {"cell_A": [[7.18, 0.0, 0.0], [0.0, 9.641, 0.0], [0.0, 0.0, 44.8]], "symbols": "O O Al Al Ti O O O O O O Ti Al Al O O O O Al Al Ti O O O O O O Ti Al Al O O O O Al Al Ti O O O O O O Ti Al Al O O O O Al Al Ti O O O O O O Ti Al Al O O O O Al Al Ti O O O O O O Ti Al Al O O O O Al Al Ti O O O O O O Ti Al Al O O O O Al Al Ti O O O O O O Ti Al Al O O O O Al Al Ti O O O O O O Ti Al Al O O Sr Hg Sr Hg Sr Hg Sr Hg Sr Hg Sr Hg Sr Hg Sr Hg Sr Hg Sr Hg Sr Hg Sr Hg Sr Hg Sr Hg Sr Hg", "substrate_atoms": 128, "positions_from_the_learned_potential_A": [[3.59, 3.85, 6.95], [3.59, 0.97, 6.96], [3.59, 9.21, 8.03], [3.59, 5.26, 8.03], [7.18, 2.41, 7.98], [1.79, 5.52, 8.22], [1.79, 8.95, 8.23], [7.18, 7.23, 8.68], [1.79, 2.41, 8.91], [3.59, 4.2, 9.54], [3.59, 0.62, 9.54], [1.79, 7.23, 9.5], [1.79, 0.65, 9.91], [1.79, 4.17, 9.91], [1.79, 5.93, 10.77], [1.79, 8.53, 10.77], [1.79, 3.68, 11.64], [1.79, 1.14, 11.64], [1.8, 9.1, 12.52], [1.8, 5.36, 12.52], [1.8, 2.41, 12.93], [0.0, 5.46, 12.95], [0.0, 9.0, 12.95], [1.8, 7.23, 13.4], [0.0, 2.41, 13.68], [1.8, 4.18, 14.12], [1.8, 0.64, 14.12], [0.0, 7.23, 14.15], [0.0, 0.54, 14.56], [0.0, 4.28, 14.56], [0.0, 5.95, 15.46], [0.0, 8.51, 15.46], [3.59, 3.69, 16.29], [3.59, 1.13, 16.29], [3.59, 9.1, 17.18], [3.59, 5.36, 17.18], [0.0, 2.41, 17.6], [1.8, 5.46, 17.62], [1.8, 9.0, 17.62], [0.0, 7.23, 18.06], [1.8, 2.41, 18.35], [3.59, 4.18, 18.79], [3.59, 0.64, 18.79], [1.8, 7.23, 18.81], [1.8, 0.54, 19.23], [1.8, 4.28, 19.23], [1.83, 5.95, 20.14], [1.76, 8.51, 20.14], [1.82, 3.72, 20.98], [1.77, 1.1, 20.98], [1.74, 9.06, 21.84], [1.85, 5.4, 21.84], [1.8, 2.41, 22.22], [7.16, 5.46, 22.26], [7.14, 8.99, 22.37], [1.8, 7.23, 22.79], [3.58, 2.33, 23.0], [1.83, 4.17, 23.48], [1.76, 0.64, 23.48], [7.18, 7.19, 23.6], [0.02, 0.46, 24.0], [0.04, 4.3, 23.67], [0.11, 5.75, 24.84], [0.13, 8.46, 24.87], [7.18, 3.85, 6.95], [7.18, 0.97, 6.96], [7.18, 9.21, 8.03], [7.18, 5.26, 8.03], [3.59, 2.41, 7.98], [5.38, 5.52, 8.22], [5.38, 8.95, 8.23], [3.59, 7.23, 8.68], [5.38, 2.41, 8.91], [7.18, 4.2, 9.54], [7.18, 0.62, 9.54], [5.38, 7.23, 9.5], [5.38, 0.65, 9.91], [5.38, 4.17, 9.91], [5.38, 5.93, 10.77], [5.38, 8.53, 10.77], [5.38, 3.68, 11.64], [5.38, 1.14, 11.64], [5.39, 9.1, 12.52], [5.39, 5.36, 12.52], [5.39, 2.41, 12.93], [3.59, 5.46, 12.95], [3.59, 9.0, 12.95], [5.39, 7.23, 13.4], [3.59, 2.41, 13.68], [5.39, 4.18, 14.12], [5.39, 0.64, 14.12], [3.59, 7.23, 14.15], [3.59, 0.54, 14.56], [3.59, 4.28, 14.56], [3.59, 5.95, 15.46], [3.59, 8.51, 15.46], [7.18, 3.69, 16.29], [7.18, 1.13, 16.29], [7.18, 9.1, 17.18], [7.18, 5.36, 17.18], [3.59, 2.41, 17.6], [5.39, 5.46, 17.62], [5.39, 9.0, 17.62], [3.59, 7.23, 18.06], [5.39, 2.41, 18.35], [7.18, 4.18, 18.79], [7.18, 0.64, 18.79], [5.39, 7.23, 18.81], [5.39, 0.54, 19.23], [5.39, 4.28, 19.23], [5.36, 5.95, 20.12], [5.4, 8.51, 20.12], [5.36, 3.74, 21.06], [5.41, 1.08, 21.06], [5.41, 9.0, 21.81], [5.36, 5.47, 21.81], [5.39, 2.41, 22.28], [3.64, 5.47, 22.37], [3.61, 9.0, 22.26], [5.39, 7.23, 22.8], [0.01, 2.5, 23.0], [5.39, 4.09, 23.8], [5.38, 0.7, 23.77], [3.6, 7.27, 23.6], [3.55, 0.52, 23.68], [3.57, 4.35, 23.99], [3.47, 5.99, 24.87], [3.49, 8.71, 24.84], [1.81, 7.21, 37.85], [5.4, 7.21, 37.72], [4.21, 5.61, 35.06], [3.0, 8.82, 35.13], [1.81, 7.21, 32.33], [5.4, 7.21, 32.33], [3.93, 5.5, 29.69], [3.16, 8.83, 29.39], [1.8, 7.21, 26.38], [5.4, 7.21, 27.61], [4.2, 0.78, 37.85], [0.61, 0.78, 37.72], [6.6, 8.82, 35.06], [5.4, 2.39, 35.13], [4.2, 0.79, 32.33], [0.61, 0.79, 32.33], [6.86, 8.93, 29.69], [5.4, 2.4, 29.41], [4.7, 0.47, 26.57], [0.69, 1.38, 26.69], [6.6, 4.0, 37.85], [3.01, 3.99, 37.72], [1.81, 2.4, 35.06], [0.61, 5.61, 35.13], [6.59, 4.0, 32.33], [3.0, 4.0, 32.33], [1.81, 2.39, 29.6], [0.44, 5.59, 29.39], [6.09, 4.3, 26.56], [2.9, 3.41, 26.68]], "relaxed_positions_A": [[3.59, 3.85, 6.95], [3.59, 0.97, 6.96], [3.59, 9.21, 8.03], [3.59, 5.26, 8.03], [7.18, 2.41, 7.98], [1.79, 5.52, 8.22], [1.79, 8.95, 8.23], [7.18, 7.23, 8.68], [1.79, 2.41, 8.91], [3.59, 4.2, 9.54], [3.59, 0.62, 9.54], [1.79, 7.23, 9.5], [1.79, 0.65, 9.91], [1.79, 4.17, 9.91], [1.79, 5.93, 10.77], [1.79, 8.53, 10.77], [1.79, 3.68, 11.64], [1.79, 1.14, 11.64], [1.8, 9.1, 12.52], [1.8, 5.36, 12.52], [1.8, 2.41, 12.93], [0.0, 5.46, 12.95], [0.0, 9.0, 12.95], [1.8, 7.23, 13.4], [0.0, 2.41, 13.68], [1.8, 4.18, 14.12], [1.8, 0.64, 14.12], [0.0, 7.23, 14.15], [0.0, 0.54, 14.56], [0.0, 4.28, 14.56], [0.0, 5.95, 15.46], [0.0, 8.51, 15.46], [3.59, 3.69, 16.29], [3.59, 1.13, 16.29], [3.59, 9.1, 17.18], [3.59, 5.36, 17.18], [0.0, 2.41, 17.6], [1.8, 5.46, 17.62], [1.8, 9.0, 17.62], [0.0, 7.23, 18.06], [1.8, 2.41, 18.35], [3.59, 4.18, 18.79], [3.59, 0.64, 18.79], [1.8, 7.23, 18.81], [1.8, 0.54, 19.23], [1.8, 4.28, 19.23], [1.83, 5.95, 20.13], [1.76, 8.51, 20.13], [1.84, 3.71, 20.95], [1.75, 1.11, 20.96], [1.74, 9.07, 21.84], [1.86, 5.39, 21.84], [1.8, 2.41, 22.24], [7.17, 5.44, 22.23], [7.15, 8.97, 22.36], [1.8, 7.23, 22.77], [3.58, 2.29, 22.99], [1.84, 4.18, 23.46], [1.75, 0.64, 23.46], [7.18, 7.17, 23.58], [0.02, 0.4, 24.02], [0.04, 4.31, 23.66], [0.09, 5.71, 24.85], [0.15, 8.41, 24.88], [7.18, 3.85, 6.95], [7.18, 0.97, 6.96], [7.18, 9.21, 8.03], [7.18, 5.26, 8.03], [3.59, 2.41, 7.98], [5.38, 5.52, 8.22], [5.38, 8.95, 8.23], [3.59, 7.23, 8.68], [5.38, 2.41, 8.91], [7.18, 4.2, 9.54], [7.18, 0.62, 9.54], [5.38, 7.23, 9.5], [5.38, 0.65, 9.91], [5.38, 4.17, 9.91], [5.38, 5.93, 10.77], [5.38, 8.53, 10.77], [5.38, 3.68, 11.64], [5.38, 1.14, 11.64], [5.39, 9.1, 12.52], [5.39, 5.36, 12.52], [5.39, 2.41, 12.93], [3.59, 5.46, 12.95], [3.59, 9.0, 12.95], [5.39, 7.23, 13.4], [3.59, 2.41, 13.68], [5.39, 4.18, 14.12], [5.39, 0.64, 14.12], [3.59, 7.23, 14.15], [3.59, 0.54, 14.56], [3.59, 4.28, 14.56], [3.59, 5.95, 15.46], [3.59, 8.51, 15.46], [7.18, 3.69, 16.29], [7.18, 1.13, 16.29], [7.18, 9.1, 17.18], [7.18, 5.36, 17.18], [3.59, 2.41, 17.6], [5.39, 5.46, 17.62], [5.39, 9.0, 17.62], [3.59, 7.23, 18.06], [5.39, 2.41, 18.35], [7.18, 4.18, 18.79], [7.18, 0.64, 18.79], [5.39, 7.23, 18.81], [5.39, 0.54, 19.23], [5.39, 4.28, 19.23], [5.37, 5.95, 20.12], [5.4, 8.51, 20.12], [5.35, 3.72, 21.0], [5.43, 1.1, 21.0], [5.41, 9.05, 21.82], [5.36, 5.42, 21.82], [5.39, 2.41, 22.29], [3.63, 5.48, 22.36], [3.6, 9.02, 22.24], [5.39, 7.23, 22.81], [0.01, 2.53, 22.99], [5.38, 4.14, 23.66], [5.4, 0.67, 23.65], [3.59, 7.29, 23.58], [3.55, 0.51, 23.66], [3.58, 4.41, 24.02], [3.44, 6.04, 24.88], [3.51, 8.75, 24.85], [1.8, 7.21, 37.79], [5.39, 7.21, 37.66], [4.2, 5.61, 35.0], [3.0, 8.82, 35.07], [1.8, 7.21, 32.27], [5.39, 7.21, 32.27], [4.04, 5.53, 29.66], [3.02, 8.84, 29.42], [1.79, 7.22, 26.41], [5.39, 7.22, 27.4], [4.2, 0.78, 37.79], [0.6, 0.78, 37.66], [6.59, 8.82, 35.0], [5.39, 2.39, 35.07], [4.19, 0.79, 32.27], [0.6, 0.79, 32.27], [6.74, 8.9, 29.66], [5.39, 2.4, 29.51], [4.56, 0.55, 26.65], [0.66, 1.39, 26.61], [6.59, 4.0, 37.79], [3.0, 3.99, 37.66], [1.81, 2.4, 35.0], [0.6, 5.61, 35.07], [6.59, 4.0, 32.27], [3.0, 4.0, 32.27], [1.8, 2.39, 29.58], [0.58, 5.58, 29.41], [6.2, 4.24, 26.64], [2.92, 3.41, 26.59]], "largest_force_eV_per_A": 0.061}, "notes_on_the_results": {"warnings": ["The Fermi level has reached r²SCAN's own conduction band, whose carriers hold it back, so the barriers are less sure. The edges are read just behind the relaxed atoms."]}, "run_times": ["structure search with the learned potential PET-MAD and D3 (158 atoms): 562 s on 16 vCPUs (AMD EPYC).", "r²SCAN+rVV10 potentials and edges of a bulk crystal in our DFT code (16 atoms): 7 s on 16 vCPUs (AMD EPYC).", "HSE06 band edges of a bulk crystal in our DFT code (16 atoms): 11 s on 16 vCPUs (AMD EPYC).", "r²SCAN+rVV10 relaxation of a slab in our DFT code, 3 runs (30 to 158 atoms): 17 to 227 s each on 16 vCPUs (AMD EPYC).", "r²SCAN+rVV10 single point of a slab in our DFT code, 3 runs (30 to 158 atoms): 21 to 809 s each on 16 vCPUs (AMD EPYC, Intel Xeon)."]}